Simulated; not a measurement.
{"series": "Wet etching by OH⁻, with 3 further water molecules: Si(OH)₃ bound to an organic group", "what_changes": "the group that leaves", "about": "These values are gathered from the members' own records, and the series may have further members that aren't given here. A pair of members is compared in the methods that have both. The methods disagree on it if two put it in opposite orders, each by more than any stated margin, and it's otherwise too close to tell if one is within that margin. Signs are counted likewise. A percentage is null where the mean size is within the margin. Agreement between methods doesn't show that they're right.", "quantities": [{"quantity": "the free-energy barrier at 25 °C, in kJ/mol, as the largest rise from the separate reactants, their complex or an intermediate", "methods_and_checks": ["Each cluster is a free molecule, whose name gives the bond that breaks after a dash, or as atoms 1 and 2 of its SMILES, and one step's rate isn't a film's etch rate. The functionals' values are def2-TZVPD single points by PySCF 2.15.1, in SMD water unless another continuum is named, on B3LYP-D4's structures, which a learned potential proposed, and with B3LYP-D4's vibrations. Any CCSD(T) is Psi4 1.11's DLPNO, with MP2's correction to the basis limit and ωB97M-V's solvation. The separate reactants are the cluster alone, and the etchant with its waters, each at 1 mol/L but for water, which is pure. Every method's barrier is along the path whose top is the lowest found by ωB97M-V, though it may start from a minimum beside that path, and every method's highest free energy is on that same path, which needn't be the lowest by the other methods. These calculations missed their check against measurements. ωB97M-V's barriers are 13 kJ/mol (17%) off on average for molecules in water, and order 49 of 53 clearly different pairs rightly, but its differences are about as far off as the measured ones are large. Against films' etch rates it's 27 kJ/mol (30%) off for Si, Ge and their compounds, and 44 (54%) too low for metals' oxides. It orders only 24 of 35 clear pairs of films rightly, and wrongly makes nitride faster than silica in dilute HF, and Ge slower than Si in H₂O₂.", "Water's own path also runs in such a bath, so a barrier above water's doesn't mean that this etchant slows the step."], "members": [{"member": "Si(OH)₃–CH₃", "note": "Associative.", "ωB97M-V": 123.7, "PBE0-D3(BJ)": 127.6, "r²SCAN-D4": 128.5, "LC-ωPBE-D3(BJ)": 142.1, "CCSD(T)": 124.9, "ωB97M-V in C-PCM": 117.6}, {"member": "Si(OH)₃–C₂H₅", "note": "Associative.", "ωB97M-V": 137.4, "PBE0-D3(BJ)": 139.9, "r²SCAN-D4": 134.7, "LC-ωPBE-D3(BJ)": 148.3, "CCSD(T)": 140.2, "ωB97M-V in C-PCM": 135.2}, {"member": "Si(OH)₃–CH=CH₂", "note": "Associative. Its record lists a doubt.", "ωB97M-V": 106.7, "PBE0-D3(BJ)": 114.7, "r²SCAN-D4": 114.0, "LC-ωPBE-D3(BJ)": 119.6, "CCSD(T)": 111.4, "ωB97M-V in C-PCM": 101.5}, {"member": "Si(OH)₃–C≡CH", "note": "Associative.", "ωB97M-V": 55.1, "PBE0-D3(BJ)": 64.0, "r²SCAN-D4": 60.8, "LC-ωPBE-D3(BJ)": 57.9, "CCSD(T)": 59.5, "ωB97M-V in C-PCM": 54.8}, {"member": "Si(OH)₃–C₆H₅", "note": "Associative. Its record lists a doubt.", "ωB97M-V": 115.6, "PBE0-D3(BJ)": 121.3, "r²SCAN-D4": 118.6, "LC-ωPBE-D3(BJ)": 129.6, "ωB97M-V in C-PCM": 109.8}, {"member": "Si(OH)₃–CH₂OH", "note": "Associative.", "ωB97M-V": 110.3, "PBE0-D3(BJ)": 120.1, "r²SCAN-D4": 117.0, "LC-ωPBE-D3(BJ)": 121.3, "CCSD(T)": 113.6, "ωB97M-V in C-PCM": 105.7}, {"member": "Si(OH)₃–CH₂NH₂", "note": "Associative.", "ωB97M-V": 100.4, "PBE0-D3(BJ)": 109.0, "r²SCAN-D4": 104.3, "LC-ωPBE-D3(BJ)": 107.7, "CCSD(T)": 102.9, "ωB97M-V in C-PCM": 103.6}, {"member": "Si(OH)₃–CH₂F", "note": "Associative.", "ωB97M-V": 99.6, "PBE0-D3(BJ)": 111.2, "r²SCAN-D4": 106.4, "LC-ωPBE-D3(BJ)": 113.8, "CCSD(T)": 103.7, "ωB97M-V in C-PCM": 94.1}, {"member": "Si(OH)₃–CH₂Cl", "note": "Associative.", "ωB97M-V": 92.2, "PBE0-D3(BJ)": 100.4, "r²SCAN-D4": 97.9, "LC-ωPBE-D3(BJ)": 107.9, "CCSD(T)": 93.6, "ωB97M-V in C-PCM": 86.5}, {"member": "Si(OH)₃–CF₃", "note": "Associative.", "ωB97M-V": 50.0, "PBE0-D3(BJ)": 54.0, "r²SCAN-D4": 48.0, "LC-ωPBE-D3(BJ)": 51.3, "ωB97M-V in C-PCM": 48.4}], "agreement": {"margin": 4.0, "all methods": {"on_each_member's_sign": {"agree": 10, "disagree": 0}, "on_each_pair's_order": {"agree": 38, "disagree": 1, "too_close_to_tell": 6}}, "PBE0-D3(BJ) against ωB97M-V": {"on_each_member's_sign": {"agree": 10, "disagree": 0}, "on_each_pair's_order": {"agree": 41, "disagree": 0, "too_close_to_tell": 4}, "mean_difference": 7.12, "mean_absolute_difference_as_percent_of_the_mean_size": 7.2, "mean_absolute_difference_in_changes_between_members_as_percent_of_their_mean_size": 11.0}, "r²SCAN-D4 against ωB97M-V": {"on_each_member's_sign": {"agree": 10, "disagree": 0}, "on_each_pair's_order": {"agree": 42, "disagree": 0, "too_close_to_tell": 3}, "mean_difference": 3.92, "mean_absolute_difference_as_percent_of_the_mean_size": 4.9, "mean_absolute_difference_in_changes_between_members_as_percent_of_their_mean_size": 12.4}, "LC-ωPBE-D3(BJ) against ωB97M-V": {"on_each_member's_sign": {"agree": 10, "disagree": 0}, "on_each_pair's_order": {"agree": 42, "disagree": 0, "too_close_to_tell": 3}, "mean_difference": 10.8, "mean_absolute_difference_as_percent_of_the_mean_size": 10.9, "mean_absolute_difference_in_changes_between_members_as_percent_of_their_mean_size": 20.4}, "ωB97M-V in C-PCM against ωB97M-V": {"on_each_member's_sign": {"agree": 10, "disagree": 0}, "on_each_pair's_order": {"agree": 41, "disagree": 0, "too_close_to_tell": 4}, "mean_difference": -3.38, "mean_absolute_difference_as_percent_of_the_mean_size": 4.1, "mean_absolute_difference_in_changes_between_members_as_percent_of_their_mean_size": 10.8}, "CCSD(T) against ωB97M-V": {"on_each_member's_sign": {"agree": 8, "disagree": 0}, "on_each_pair's_order": {"agree": 26, "disagree": 0, "too_close_to_tell": 2}, "mean_difference": 3.05, "mean_absolute_difference_as_percent_of_the_mean_size": 3.0, "mean_absolute_difference_in_changes_between_members_as_percent_of_their_mean_size": 5.8}}}, {"quantity": "the path's highest free energy above the separate reactants at 25 °C, in kJ/mol", "methods_and_checks": ["Each cluster is a free molecule, whose name gives the bond that breaks after a dash, or as atoms 1 and 2 of its SMILES, and one step's rate isn't a film's etch rate. The functionals' values are def2-TZVPD single points by PySCF 2.15.1, in SMD water unless another continuum is named, on B3LYP-D4's structures, which a learned potential proposed, and with B3LYP-D4's vibrations. Any CCSD(T) is Psi4 1.11's DLPNO, with MP2's correction to the basis limit and ωB97M-V's solvation. The separate reactants are the cluster alone, and the etchant with its waters, each at 1 mol/L but for water, which is pure. Every method's barrier is along the path whose top is the lowest found by ωB97M-V, though it may start from a minimum beside that path, and every method's highest free energy is on that same path, which needn't be the lowest by the other methods. These calculations missed their check against measurements. ωB97M-V's barriers are 13 kJ/mol (17%) off on average for molecules in water, and order 49 of 53 clearly different pairs rightly, but its differences are about as far off as the measured ones are large. Against films' etch rates it's 27 kJ/mol (30%) off for Si, Ge and their compounds, and 44 (54%) too low for metals' oxides. It orders only 24 of 35 clear pairs of films rightly, and wrongly makes nitride faster than silica in dilute HF, and Ge slower than Si in H₂O₂.", "Water's own path also runs in such a bath, so a barrier above water's doesn't mean that this etchant slows the step."], "members": [{"member": "Si(OH)₃–CH₃", "ωB97M-V": 123.7, "PBE0-D3(BJ)": 127.6, "r²SCAN-D4": 122.9, "LC-ωPBE-D3(BJ)": 142.1, "CCSD(T)": 124.9, "ωB97M-V in C-PCM": 113.8}, {"member": "Si(OH)₃–C₂H₅", "ωB97M-V": 135.6, "PBE0-D3(BJ)": 135.7, "r²SCAN-D4": 126.5, "LC-ωPBE-D3(BJ)": 148.3, "CCSD(T)": 138.0, "ωB97M-V in C-PCM": 129.6}, {"member": "Si(OH)₃–CH=CH₂", "ωB97M-V": 99.2, "PBE0-D3(BJ)": 104.5, "r²SCAN-D4": 99.5, "LC-ωPBE-D3(BJ)": 116.8, "CCSD(T)": 103.5, "ωB97M-V in C-PCM": 89.5}, {"member": "Si(OH)₃–C≡CH", "ωB97M-V": 34.1, "PBE0-D3(BJ)": 40.1, "r²SCAN-D4": 34.1, "LC-ωPBE-D3(BJ)": 41.9, "CCSD(T)": 37.5, "ωB97M-V in C-PCM": 27.9}, {"member": "Si(OH)₃–C₆H₅", "ωB97M-V": 102.1, "PBE0-D3(BJ)": 107.2, "r²SCAN-D4": 101.8, "LC-ωPBE-D3(BJ)": 119.3, "ωB97M-V in C-PCM": 94.6}, {"member": "Si(OH)₃–CH₂OH", "ωB97M-V": 103.0, "PBE0-D3(BJ)": 108.8, "r²SCAN-D4": 100.6, "LC-ωPBE-D3(BJ)": 120.3, "CCSD(T)": 105.0, "ωB97M-V in C-PCM": 92.9}, {"member": "Si(OH)₃–CH₂NH₂", "ωB97M-V": 90.1, "PBE0-D3(BJ)": 93.5, "r²SCAN-D4": 83.9, "LC-ωPBE-D3(BJ)": 102.0, "CCSD(T)": 92.8, "ωB97M-V in C-PCM": 90.2}, {"member": "Si(OH)₃–CH₂F", "ωB97M-V": 86.8, "PBE0-D3(BJ)": 96.3, "r²SCAN-D4": 88.0, "LC-ωPBE-D3(BJ)": 106.7, "CCSD(T)": 89.5, "ωB97M-V in C-PCM": 76.0}, {"member": "Si(OH)₃–CH₂Cl", "ωB97M-V": 79.2, "PBE0-D3(BJ)": 84.8, "r²SCAN-D4": 78.2, "LC-ωPBE-D3(BJ)": 100.7, "CCSD(T)": 79.1, "ωB97M-V in C-PCM": 66.3}, {"member": "Si(OH)₃–CF₃", "ωB97M-V": 16.2, "PBE0-D3(BJ)": 19.5, "r²SCAN-D4": 9.5, "LC-ωPBE-D3(BJ)": 24.4, "ωB97M-V in C-PCM": 7.7}], "agreement": {"margin": 4.0, "all methods": {"on_each_member's_sign": {"agree": 10, "disagree": 0}, "on_each_pair's_order": {"agree": 37, "disagree": 1, "too_close_to_tell": 7}}, "PBE0-D3(BJ) against ωB97M-V": {"on_each_member's_sign": {"agree": 10, "disagree": 0}, "on_each_pair's_order": {"agree": 41, "disagree": 0, "too_close_to_tell": 4}, "mean_difference": 4.8, "mean_absolute_difference_as_percent_of_the_mean_size": 5.5, "mean_absolute_difference_in_changes_between_members_as_percent_of_their_mean_size": 6.4}, "r²SCAN-D4 against ωB97M-V": {"on_each_member's_sign": {"agree": 10, "disagree": 0}, "on_each_pair's_order": {"agree": 40, "disagree": 0, "too_close_to_tell": 5}, "mean_difference": -2.5, "mean_absolute_difference_as_percent_of_the_mean_size": 3.2, "mean_absolute_difference_in_changes_between_members_as_percent_of_their_mean_size": 9.6}, "LC-ωPBE-D3(BJ) against ωB97M-V": {"on_each_member's_sign": {"agree": 10, "disagree": 0}, "on_each_pair's_order": {"agree": 40, "disagree": 0, "too_close_to_tell": 5}, "mean_difference": 15.2, "mean_absolute_difference_as_percent_of_the_mean_size": 17.5, "mean_absolute_difference_in_changes_between_members_as_percent_of_their_mean_size": 13.5}, "ωB97M-V in C-PCM against ωB97M-V": {"on_each_member's_sign": {"agree": 10, "disagree": 0}, "on_each_pair's_order": {"agree": 39, "disagree": 0, "too_close_to_tell": 6}, "mean_difference": -8.15, "mean_absolute_difference_as_percent_of_the_mean_size": 9.4, "mean_absolute_difference_in_changes_between_members_as_percent_of_their_mean_size": 9.5}, "CCSD(T) against ωB97M-V": {"on_each_member's_sign": {"agree": 8, "disagree": 0}, "on_each_pair's_order": {"agree": 26, "disagree": 0, "too_close_to_tell": 2}, "mean_difference": 2.33, "mean_absolute_difference_as_percent_of_the_mean_size": 2.5, "mean_absolute_difference_in_changes_between_members_as_percent_of_their_mean_size": 4.5}}}]}